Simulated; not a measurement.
{"series": "Adsorption of CO on rutile SnO₂(110)", "what_changes": "how the surface is ended", "about": "These values are gathered from the members' own records, and the series may have further members that aren't given here. A pair of members is compared in the methods that have both. The methods disagree on it if two put it in opposite orders, each by more than any stated margin, and it's otherwise too close to tell if one is within that margin. Signs are counted likewise. A percentage is null where the mean size is within the margin. Agreement between methods doesn't show that they're right.", "quantities": [{"quantity": "adsorption energy, in eV", "methods_and_checks": ["Plane-wave PAW DFT, with one adsorbate in a periodic slab's cell. A learned potential proposed the poses, r²SCAN+rVV10 relaxed the best, and the other functionals took its lowest structure, which they relaxed again on metals and left as it was elsewhere, so another form may be lower in them. Each value is for the lowest structure found in which the adsorbate stays whole, counted from the clean slab and the free adsorbate, and is negative for binding. A member that reacted in every start, or in effect in its lowest structure, is missing. Reactions weren't searched for and no barrier was calculated, so a member with no remark on a lower product may be only metastable too. Members can also differ in their cell, as each one's coverage shows, and unlike surfaces in their slab's thickness and in how fully they're ended."], "members": [{"member": "bare rutile SnO₂(110)", "note": "0.8 per nm²; C bonded to the surface's O at 1.33 Å, with 1 Sn–O bond of the slab opened, in effect a carbonate, with two of the surface's O; on a denser k-mesh than usual; this state may have a partly filled band, so its energy may depend more than usual on the coverage; its own record has a doubt", "r²SCAN+rVV10": -0.67, "rev-vdW-DF2": -1.2, "RPBE-D3": -0.85}, {"member": "fluorinated rutile SnO₂(110), with 4.7 terminal F and 4.7 bridging F per nm²", "note": "0.8 per nm²; no bond to the surface; its class is unchecked against measurements", "r²SCAN+rVV10": -0.22, "rev-vdW-DF2": -0.18, "RPBE-D3": -0.16, "HSE06-D3": -0.23, "ωB97M-V": -0.22}, {"member": "hydroxylated rutile SnO₂(110), with 4.7 terminal OH and 4.7 bridging OH per nm²", "note": "0.8 per nm²; no bond to the surface; its class is unchecked against measurements; its own record has a doubt", "r²SCAN+rVV10": -0.21, "rev-vdW-DF2": -0.19, "RPBE-D3": -0.18, "HSE06-D3": -0.23, "ωB97M-V": -0.19}], "agreement": {"margin": 0.05, "all methods": {"on_each_member's_sign": {"agree": 3, "disagree": 0}, "on_each_pair's_order": {"agree": 2, "disagree": 0, "too_close_to_tell": 1}}, "rev-vdW-DF2 against r²SCAN+rVV10": {"on_each_member's_sign": {"agree": 3, "disagree": 0}, "on_each_pair's_order": {"agree": 2, "disagree": 0, "too_close_to_tell": 1}, "mean_difference": -0.157, "mean_absolute_difference_as_percent_of_the_mean_size": 53.6, "mean_absolute_difference_in_changes_between_members_as_percent_of_their_mean_size": 123.9}, "RPBE-D3 against r²SCAN+rVV10": {"on_each_member's_sign": {"agree": 3, "disagree": 0}, "on_each_pair's_order": {"agree": 2, "disagree": 0, "too_close_to_tell": 1}, "mean_difference": -0.03, "mean_absolute_difference_as_percent_of_the_mean_size": 24.5, "mean_absolute_difference_in_changes_between_members_as_percent_of_their_mean_size": 52.2}, "HSE06-D3 against r²SCAN+rVV10": {"on_each_member's_sign": {"agree": 2, "disagree": 0}, "on_each_pair's_order": {"agree": 0, "disagree": 0, "too_close_to_tell": 1}, "mean_difference": -0.015, "mean_absolute_difference_as_percent_of_the_mean_size": 7.0, "mean_absolute_difference_in_changes_between_members_as_percent_of_their_mean_size": null}, "ωB97M-V against r²SCAN+rVV10": {"on_each_member's_sign": {"agree": 2, "disagree": 0}, "on_each_pair's_order": {"agree": 0, "disagree": 0, "too_close_to_tell": 1}, "mean_difference": 0.01, "mean_absolute_difference_as_percent_of_the_mean_size": 4.7, "mean_absolute_difference_in_changes_between_members_as_percent_of_their_mean_size": null}}}]}